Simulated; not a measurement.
{"reaction": "Rh(EtCp)(CO)2 + Al(CH3)3 → Rh(CH3)(CO)2 + Al(EtCp)(CH3)2", "what": "Exchange of ligands in the gas: EtCp on Rh changes places with CH3 on the Al of Al(CH3)3.", "abbreviations": {"EtCp": "ethylcyclopentadienyl, C7H9"}, "about": "One reaction of two uncharged molecules in the gas. The first is a precursor for atomic layer or chemical vapour deposition, a fragment of one or the product of its earlier exchanges, and the other a co-reactant, etchant, by-product or radical that it may meet. Such reactions run where doses overlap, and are only analogues of those on a surface. The reaction was listed by rule, so the same pair may react faster in another way, and its molecules may never have been made. Each is taken as a monomer, though some, such as BH3 and many of Al's, dimerise. Formulas show which atoms are joined, and no multiple bonds.", "method": {"program": "PySCF 2.15.1, in Gaussian basis sets with density fitting. Elements beyond Kr have scalar-relativistic core potentials, and lighter ones no relativity.", "search": "The learned potential OrbMol-v2 searched each molecule's shapes, conformers and spins. It sought the path from random guesses with the bonds half made, and by drawing the free molecules together, and followed each saddle down on both sides. Isomers of one complex are taken to interconvert freely.", "structures": "The lowest few forms of each molecule and the lowest path's saddles were relaxed in ωB97X-D3(BJ), in def2-TZVP with def2-SVP on C and H. So were that path's intermediates, and the reactants' complex and the deepest one where the potential binds them by over 34 kJ/mol, in one whole spin. That functional also gave the harmonic vibrations (by finite differences), the dipoles, the Mayer bond orders and the Hirshfeld charges, whose free atoms are spherical, spin-restricted Hartree–Fock ones.", "energies": "Single points on those structures in def2-TZVPD, with no counterpoise correction. ωB97M-V is the main method, and each molecule has the spin that is lowest in it. Open shells are unrestricted, and so is a singlet saddle, pair's complex or molecule with a partly filled d shell, where ωB97X-D3(BJ) finds that lower. Those states were tested for stability only in that functional, from which the others start. The d⁰ molecules of Cr, Ru and Os were tested too, unless a doubt says otherwise, but are taken as open shells only where all four functionals prefer that by 8 kJ/mol or more, since exact exchange favours it. Other singlet molecules are restricted and untested. r²SCAN has no exact exchange, and usually puts barriers too low. Spin–orbit coupling is left out, but for the levels of free O, OH and halogen atoms, which are from separate first-order PBE0 runs in our DFT code.", "thermal_terms": "Ideal gases at 1 bar, of rigid rotors with unscaled harmonic vibrations, each in one conformer. The entropy of modes under about 100 cm⁻¹ is damped by Grimme's formula. All the methods share these terms.", "rates": "Transition-state theory from the free reactants over each saddle, with Eckart's tunnelling. That is in series with their meeting, as hard spheres 5 Å across, and with the products' parting, by detailed balance with such a meeting (or for a single product, with its falling apart at kT/h). They're forward rates, in the limit of high pressure, with any complex in a steady state. An error of 10 kJ/mol changes one eightfold at 300 °C. The shared entropies' error can be tenfold too, and isn't in the spread."}, "known_errors": ["Against measurements on small molecules, ωB97M-V missed three of our five marks. Its reaction enthalpies are off by 7 kJ/mol on average (8%) in 27 cases with no transition metal, which passed, and by 20 (24%) in 14 with one, which missed. Its 16 rates of abstraction are off threefold on average, which passed. Its 12 other rates are off twentyfold, and their changes between like cases by 106%, which missed. The worst are its only two of transition metals: Ti(NMe2)4 with NH3 is ten million times too slow, for no known reason, and Fe(CO)4 with H2, which changes spin, 20,000 times too fast. Its 20 activation energies are off by 7 kJ/mol (42%), which missed. In that order CCSD(T), which lacks that Ti case, is off by 6%, 16%, elevenfold, eightfold and 21%. Four more cases have no calculated rate. Nearly all the rates are of silanes and germanes, and none is of Mo, W, Ru, Rh or Ir, nor of an exchange between centres, a silylation, an addition to an oxo or a transfer of O.", "In 47 random cases with a rate, most of them small, a separate search from other random starts gave one over ten times higher in 1 (2%), by 300,000 times, and over ten times lower in 2.", "DFT refines only the potential's lowest saddle for a stage, unless that fails. "], "molecules": {"Rh(EtCp)(CO)2": {"spin": "singlet", "reacting_bonds": ["Rh–C 2.22 Å, order 0.40; summed over that group's 5 donor atoms, 1.67"], "charges_e": ["Rh +0.21"], "dipole_D": 2.66, "symmetry_number": 1}, "Al(CH3)3": {"spin": "singlet", "reacting_bonds": ["Al–C 1.96 Å, order 1.05"], "dipole_D": 0.01, "symmetry_number": 6}, "Rh(CH3)(CO)2": {"spin": "singlet", "reacting_bonds": ["Rh–C 2.04 Å, order 0.86"], "charges_e": ["Rh +0.23"], "dipole_D": 1.85, "symmetry_number": 1}, "Al(EtCp)(CH3)2": {"spin": "singlet", "reacting_bonds": ["Al–C 2.25 Å, order 0.43; summed over that group's 5 donor atoms, 1.87"], "charges_e": ["Al +0.48"], "dipole_D": 1.22, "symmetry_number": 1}}, "reaction_enthalpy_at_298_K_kJ_mol": {"ωB97M-V": 151.3, "PW6B95-D3(BJ)": 144.7, "PBE0-D3(BJ)": 149.2, "r²SCAN-D4": 153.3, "range": "8.6 kJ/mol, 6% of their mean size", "signs": "agree"}, "of_which_zero_point_kJ_mol": -0.3, "reaction_entropy_at_298_K_J_mol_K": 17.8, "ωB97M-V_reaction_free_energy_at_1_bar_kJ_mol": {"100 °C": 144.5, "200 °C": 142.3, "300 °C": 140.0, "400 °C": 137.7}, "paths": [{"whole_spin": "singlet", "tries": 168, "path": "The lowest found. A lower one may exist.", "stages": [{"imaginary_mode_cm-1": "145i", "enthalpy_over_the_free_reactants_at_298_K_kJ_mol": {"ωB97M-V": 83.7, "PW6B95-D3(BJ)": 74.4, "PBE0-D3(BJ)": 79.5, "r²SCAN-D4": 77.2, "range": "9.3 kJ/mol, 12% of their mean size", "signs": "agree"}, "of_which_zero_point_kJ_mol": 3.7, "entropy_at_298_K_J_mol_K": -196.7, "parting": ["Rh–C 2.23 Å, order 0.40; summed over that group's 5 donor atoms, 1.12", "Al–C 2.00 Å, order 0.93"], "forming": ["Rh–C 2.87 Å, order 0.14", "Al–C 2.43 Å, order 0.24; summed over that group's 5 donor atoms, 0.29"], "charge_on_the_first_reactants_atoms_e": 0.25, "structure_Å": "Rh 0.00 0.00 0.00; C -1.82 -0.58 -3.21; H -1.65 0.50 -3.07; H -0.86 -1.09 -3.06; H -2.14 -0.73 -4.26; C -2.88 -1.10 -2.23; H -3.84 -0.59 -2.43; H -3.06 -2.17 -2.41; C -2.52 -0.91 -0.79; C -2.19 0.37 -0.17; H -2.42 1.34 -0.61; C -1.93 0.14 1.22; H -1.81 0.90 1.99; C -1.95 -1.26 1.43; H -2.00 -1.72 2.42; C -2.39 -1.88 0.19; H -2.52 -2.95 0.03; C 1.89 -0.23 0.13; O 3.02 -0.33 0.23; C 0.26 1.71 -0.55; O 0.39 2.80 -0.89; Al 0.05 -2.63 1.51; C -0.86 -4.27 2.13; H -0.11 -5.06 2.28; H -1.37 -4.13 3.10; H -1.60 -4.67 1.42; C 1.19 -1.76 2.86; H 0.91 -2.11 3.87; H 1.13 -0.66 2.88; H 2.25 -2.03 2.72; C 0.59 -2.77 -0.41; H 0.38 -2.02 -1.18; H 0.02 -3.66 -0.74; H 1.66 -3.01 -0.50"}, {"no_saddle_in_DFT": "The potential has one between an intermediate with both the old and the new bonds and the products' complex. DFT converged no saddle from it.", "electronic_energy_of_the_potentials_saddle_over_the_free_reactants_kJ_mol": {"ωB97M-V": 30.9, "PW6B95-D3(BJ)": 24.8, "PBE0-D3(BJ)": 25.2, "r²SCAN-D4": 24.6, "range": "6.3 kJ/mol, 24% of their mean size", "signs": "agree"}}], "lowest_complexes_found": [{"what": "the reactants' complex", "enthalpy_over_the_free_reactants_at_298_K_kJ_mol": {"ωB97M-V": -59.3, "PW6B95-D3(BJ)": -58.3, "PBE0-D3(BJ)": -56.1, "r²SCAN-D4": -54.5, "range": "4.8 kJ/mol, 8% of their mean size", "signs": "agree"}, "entropy_at_298_K_J_mol_K": -196.6, "parting": ["Rh–C 2.21 Å, order 0.42; summed over that group's 5 donor atoms, 1.84", "Al–C 1.98 Å, order 1.06"], "forming": ["Rh–C 3.65 Å, order 0.00", "Al–C 3.26 Å, order 0.02"], "other_bonds_between_the_two": ["Rh–Al 2.73 Å, order 0.15"], "charge_on_the_first_reactants_atoms_e": 0.36}, {"what": "an intermediate with both the old and the new bonds", "enthalpy_over_the_free_reactants_at_298_K_kJ_mol": {"ωB97M-V": 21.0, "PW6B95-D3(BJ)": 17.1, "PBE0-D3(BJ)": 14.0, "r²SCAN-D4": 14.4, "range": "7.0 kJ/mol, 42% of their mean size", "signs": "agree"}, "entropy_at_298_K_J_mol_K": -199.3, "parting": ["Rh–C 2.38 Å, order 0.32; summed over that group's 5 donor atoms, 0.69", "Al–C 2.23 Å, order 0.41"], "forming": ["Rh–C 2.16 Å, order 0.66", "Al–C 2.13 Å, order 0.54; summed over that group's 5 donor atoms, 0.79"], "other_bonds_between_the_two": ["Rh–Al 2.67 Å, order 0.22"], "charge_on_the_first_reactants_atoms_e": 0.16}]}], "rates": {"°C": [100, 200, 300, 400], "log10_rate_constant_cm3_per_molecule_and_s": {"ωB97M-V": [-29.8, -25.9, -24.0, -22.7], "PW6B95-D3(BJ)": [-28.9, -24.9, -23.1, -22.0], "PBE0-D3(BJ)": [-29.5, -25.5, -23.6, -22.3], "r²SCAN-D4": [-30.1, -25.6, -23.4, -22.2], "range": [1.2, 1.0, 0.9, 0.7]}, "ωB97M-V_log10_chance_per_collision": [-20.3, -16.4, -14.5, -13.3], "ωB97M-V_limited_at_300_°C_by": "a saddle", "ωB97M-V_tunnelling_factor_at_the_highest_saddle": [1.0, 1.0, 1.0, 1.0]}, "doubts": ["Some of these results are doubtful; see the notes after them."], "notes_on_the_results": {"doubts": ["A stage of the singlet path has no saddle in DFT, and its rate takes that stage to be no bottleneck."]}, "run_times": ["search over shapes, conformers and spins, with the learned potential OrbMol-v2, 3 runs (9 to 21 atoms): 26 to 160 s each on 4 vCPUs (AMD EPYC, Intel Xeon).", "ωB97X-D3(BJ) relaxations and vibrations, and single points in four functionals, in PySCF, 3 runs (9 to 25 atoms): 251 to 4,668 s each on 8 vCPUs (AMD EPYC).", "ωB97X-D3(BJ) relaxations and vibrations, and single points in four functionals, in PySCF (13 atoms): 320 s on 4 vCPUs (AMD EPYC).", "search over shapes, conformers and spins, with the learned potential OrbMol-v2 (25 atoms): 121 s on 16 vCPUs (AMD EPYC).", "search for a reaction's path, with the learned potential OrbMol-v2, 2 runs (34 atoms): 2,389 to 2,900 s each on 16 vCPUs (AMD EPYC).", "ωB97X-D3(BJ) saddle search and vibrations, and single points in four functionals, in PySCF, 2 runs (34 atoms): 7,576 to 32,578 s each on 16 vCPUs (AMD EPYC).", "ωB97X-D3(BJ) relaxation of a complex, its vibrations, and single points in four functionals, in PySCF, 2 runs (34 atoms): 7,249 to 8,771 s each on 16 vCPUs (AMD EPYC)."]}